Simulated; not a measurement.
{"series": "The slip by 1/3[1 -1 0 0] on (0 0 0 1), in the glide set in wurtzite InN, by free carriers", "what_changes": "the free carriers", "about": "These values are gathered from the members' own records, and the series may have further members that aren't given here. A pair of members is compared in the methods that have both. The methods disagree on it if two put it in opposite orders, each by more than any stated margin, and it's otherwise too close to tell if one is within that margin. Signs are counted likewise. A percentage is null where the mean size is within the margin. Agreement between methods doesn't show that they're right.", "quantities": [{"quantity": "the highest energy on the straight path, in mJ/m²", "methods_and_checks": [{"for": ["10×10²⁰ free electrons per cm³", "2×10²⁰ free electrons per cm³", "2×10²⁰ free holes per cm³", "10×10²⁰ free holes per cm³"], "about": "r²SCAN relaxed a member in the DFT code, with plane waves and PAW, and any other functional is a single point on that structure, scaled to its own volume but for HSE06 and TASK. The carriers have a uniform background of opposite charge in place of dopants, in the neutral crystal's lattice. The smearing weakens their binding, and a deep level can draw only on the carriers of this short cell. The energy of slip hasn't been checked against measurements. The effect of strain or of carriers hasn't been checked against measurements."}, {"for": ["none"], "about": "r²SCAN relaxed a member in the DFT code, with plane waves and PAW, and any other functional is a single point on that structure, scaled to its own volume but for HSE06 and TASK. The energy of slip hasn't been checked against measurements."}], "members": [{"member": "10×10²⁰ free electrons per cm³", "note": "In HSE06 the DFT code warned of gap_may_close. That is a numerical caution on a cell with little or no gap, and not a finding.", "r2SCAN": 1439.0, "HSE06": 1443.0, "PBEsol": 1384.0, "LDA": 1473.0}, {"member": "2×10²⁰ free electrons per cm³", "note": "In HSE06 the DFT code warned of gap_may_close. That is a numerical caution on a cell with little or no gap, and not a finding.", "r2SCAN": 1452.0, "HSE06": 1460.0, "PBEsol": 1394.0, "LDA": 1486.0}, {"member": "none", "note": "In HSE06 the DFT code warned of gap_may_close. That is a numerical caution on a cell with little or no gap, and not a finding.", "r2SCAN": 1454.0, "HSE06": 1462.0, "PBEsol": 1395.0, "LDA": 1487.0}, {"member": "2×10²⁰ free holes per cm³", "note": "In HSE06 the DFT code warned of gap_may_close. That is a numerical caution on a cell with little or no gap, and not a finding.", "r2SCAN": 1430.0, "HSE06": 1436.0, "PBEsol": 1371.0, "LDA": 1465.0}, {"member": "10×10²⁰ free holes per cm³", "note": "In HSE06 the DFT code warned of gap_may_close. That is a numerical caution on a cell with little or no gap, and not a finding.", "r2SCAN": 1372.0, "HSE06": 1345.0, "PBEsol": 1323.0, "LDA": 1421.0}], "agreement": {"margin": 5.0, "all methods": {"on_each_member's_sign": {"agree": 5, "disagree": 0}, "on_each_pair's_order": {"agree": 9, "disagree": 0, "too_close_to_tell": 1}}, "HSE06 against r2SCAN": {"on_each_member's_sign": {"agree": 5, "disagree": 0}, "on_each_pair's_order": {"agree": 9, "disagree": 0, "too_close_to_tell": 1}, "mean_difference": -0.2, "mean_absolute_difference_as_percent_of_the_mean_size": 0.7, "mean_absolute_difference_in_changes_between_members_as_percent_of_their_mean_size": 39.8}, "PBEsol against r2SCAN": {"on_each_member's_sign": {"agree": 5, "disagree": 0}, "on_each_pair's_order": {"agree": 9, "disagree": 0, "too_close_to_tell": 1}, "mean_difference": -56.0, "mean_absolute_difference_as_percent_of_the_mean_size": 3.9, "mean_absolute_difference_in_changes_between_members_as_percent_of_their_mean_size": 12.9}, "LDA against r2SCAN": {"on_each_member's_sign": {"agree": 5, "disagree": 0}, "on_each_pair's_order": {"agree": 9, "disagree": 0, "too_close_to_tell": 1}, "mean_difference": 37.0, "mean_absolute_difference_as_percent_of_the_mean_size": 2.6, "mean_absolute_difference_in_changes_between_members_as_percent_of_their_mean_size": 17.7}}}]}